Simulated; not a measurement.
{"series": "Single impacts of Ar at 25 eV on Si(100)-(2×1), with one OH and one H on each dimer, and every OH on the same side of the row, along the normal", "what_changes": "the aim", "about": "These values are gathered from the members' own records, and the series may have further members that aren't given here. A pair of members is compared in the methods that have both. The methods disagree on it if two put it in opposite orders, each by more than any stated margin, and it's otherwise too close to tell if one is within that margin. Signs are counted likewise. A percentage is null where the mean size is within the margin. Agreement between methods doesn't show that they're right.", "quantities": [{"quantity": "the share of its energy that the projectile takes away, in %", "methods_and_checks": ["Each value is from one trajectory of a neutral atom into a slab at rest, by Born–Oppenheimer dynamics in VASP in the functional that is named. It hasn't been checked against measurements. The periodic cells are small, which can change what leaves and the damage. Such cells were tested against much larger ones with Ar, on a learned potential. Where either cell lost an atom off its top, both lost as many in about 70%. The counts of broken bonds differed by 28% of their mean. Bonds are judged by distance."], "members": [{"member": "a point 0.1 Å from the highest Si atom", "note": "In r²SCAN: The Ar is reflected, and keeps 0.73 eV (2.9% of its energy). Nothing else leaves within 403 fs. Once relaxed, atoms of the slab that have moved by over 1 Å: 1 O and 2 H (the deepest began 1.4 Å above the host's top). The furthest move is 9.28 Å. Bonds between its remaining atoms that are broken: 2 Si–Si, 1 Si–O, 1 Si–H and 1 O–H. New ones: 3 Si–H and 2 Si–O (1.50 to 1.64 Å). Its own record lists a doubt.", "r²SCAN": 2.9}, {"member": "point 1 of an evenly scattered sequence", "note": "In r²SCAN: The Ar is reflected, and keeps 2.43 eV (9.7% of its energy). Nothing else leaves within 415 fs. No bond is left broken or new. Its own record lists a doubt.", "r²SCAN": 9.7}]}, {"quantity": "the projectile's greatest depth beneath the host's highest atom, in Å", "methods_and_checks": ["Each value is from one trajectory of a neutral atom into a slab at rest, by Born–Oppenheimer dynamics in VASP in the functional that is named. It hasn't been checked against measurements."], "members": [{"member": "a point 0.1 Å from the highest Si atom", "note": "Its own record lists a doubt.", "r²SCAN": -0.92}, {"member": "point 1 of an evenly scattered sequence", "note": "Its own record lists a doubt.", "r²SCAN": 1.18}]}, {"quantity": "the greatest kinetic energy of any of the slab's atoms, in eV", "methods_and_checks": ["Each value is from one trajectory of a neutral atom into a slab at rest, by Born–Oppenheimer dynamics in VASP in the functional that is named. It hasn't been checked against measurements."], "members": [{"member": "a point 0.1 Å from the highest Si atom", "note": "Its own record lists a doubt.", "r²SCAN": 11.64}, {"member": "point 1 of an evenly scattered sequence", "note": "Its own record lists a doubt.", "r²SCAN": 3.35}]}, {"quantity": "the potential energy at the step with the greatest force on the projectile, in eV", "methods_and_checks": ["Single points in VASP on structures from one r²SCAN trajectory for each member, counted from the slab at rest and the projectile far away. All the methods share those structures, and what an impact leaves is partly chance, so their agreement doesn't make a jump between members a trend. No such energy has been checked against a measurement."], "members": [{"member": "a point 0.1 Å from the highest Si atom", "note": "Its own record lists a doubt.", "r²SCAN": 7.13, "r²SCAN+rVV10": 7.03, "PBEsol": 6.69, "RPBE": 7.41}, {"member": "point 1 of an evenly scattered sequence", "note": "Its own record lists a doubt.", "r²SCAN": 8.8, "r²SCAN+rVV10": 8.62, "PBEsol": 8.08, "RPBE": 9.23}], "agreement": {"margin": 0.2, "all methods": {"on_each_member's_sign": {"agree": 2, "disagree": 0}, "on_each_pair's_order": {"agree": 1, "disagree": 0}}, "r²SCAN+rVV10 against r²SCAN": {"on_each_member's_sign": {"agree": 2, "disagree": 0}, "on_each_pair's_order": {"agree": 1, "disagree": 0}, "mean_difference": -0.14, "mean_absolute_difference_as_percent_of_the_mean_size": 1.8, "mean_absolute_difference_in_changes_between_members_as_percent_of_their_mean_size": 4.8}, "PBEsol against r²SCAN": {"on_each_member's_sign": {"agree": 2, "disagree": 0}, "on_each_pair's_order": {"agree": 1, "disagree": 0}, "mean_difference": -0.58, "mean_absolute_difference_as_percent_of_the_mean_size": 7.3, "mean_absolute_difference_in_changes_between_members_as_percent_of_their_mean_size": 16.8}, "RPBE against r²SCAN": {"on_each_member's_sign": {"agree": 2, "disagree": 0}, "on_each_pair's_order": {"agree": 1, "disagree": 0}, "mean_difference": 0.355, "mean_absolute_difference_as_percent_of_the_mean_size": 4.5, "mean_absolute_difference_in_changes_between_members_as_percent_of_their_mean_size": 9.0}}}]}